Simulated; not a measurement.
{"formula": "Cs4P2S9", "space_group": "C2/c", "property": "orbital make-up of the electronic states", "method": {"name": "r²SCAN+rVV10, with Löwdin's projections of the states", "program": "our DFT code", "known_error": "In our tests on 61 crystals, our DFT code and VASP agreed within 0.05 eV on a centre and 1 point on a share nine times in ten, but another choice of orbitals often changes a share by 10 to 60% of itself, and typically moves a centre by 0.1 eV, or by 0.3 for an early metal's d and 0.7 for a metal's p."}, "notes": ["Our DFT code projects the states on free atoms' orbitals, made orthogonal by Löwdin's method, and our own script averages over energy, so counts and shares are approximate.", "A shell's centre is the mean energy of the middle 80% of its filled states, over all its element's atoms, and its marks are the means around their 10% and 90% points. Its count includes its share of the bonds, so a formally empty shell has one too.", "Energies are from the valence-band top, and states are counted down to −17 eV. A shell may have gaps between its marks, so its centre is a mean and needn't be a level. Weight in a distant band can pull a mark far out, and the centre too.", "The shares of the highest filled and the lowest empty state are means over any states that are degenerate with them. Those within 0.3 eV can differ, since a flatter band nearby can outweigh that state.", "The rest of the states lies in shells that aren't named, such as most elements' outer s, or in no orbital, as between the atoms. Most metals' empty p shells aren't projected on, so their neighbours' counts and shares take in part of that weight.", "The empty d shell of Cs isn't projected on, so the other atoms' shares take in part of that weight.", "These states are calculated without spin–orbit coupling, which would split Cs 5p.", "The remaining notes are on the crystal's structure and ground state.", "The gap in r²SCAN+rVV10 is typically 20 to 30% too narrow, by our tests."], "values": {"filled_shells": {"Cs 5p": {"electrons_per_atom": 6.0, "centre_eV": -7.49, "lower_mark_eV": -7.9, "upper_mark_eV": -7.1}, "P 3p": {"electrons_per_atom": 2.8, "centre_eV": null, "lower_mark_eV": null, "upper_mark_eV": -3.4}, "S 3p": {"electrons_per_atom": 4.6, "centre_eV": -2.1, "lower_mark_eV": -6.4, "upper_mark_eV": -0.3}}, "shares_within_0.3_eV_of_the_valence_band_top_percent": {"S 3p": 96, "the rest": 3}, "shares_within_0.3_eV_of_the_conduction_band_bottom_percent": {"S 3p": 68, "P 3p": 5, "the rest": 27}, "shares_of_the_highest_filled_state_percent": {"S 3p": 95, "P 3p": 1, "the rest": 4}, "shares_of_the_lowest_empty_state_percent": {"S 3p": 65, "P 3p": 4, "the rest": 31}}, "structure": {"cell": {"a": 9.709, "b": 10.166, "c": 18.688, "beta": 95.07}, "sites": [["Cs", "8f", 0.0326, 0.246, 0.4759], ["Cs", "8f", 0.1626, 0.406, 0.8312], ["P", "8f", 0.2427, 0.4935, 0.626], ["S", "4e", 0, 0.0891, 0.25], ["S", "8f", 0.0336, 0.0223, 0.8421], ["S", "8f", 0.1357, 0.3802, 0.1814], ["S", "8f", 0.1988, 0.3056, 0.6466], ["S", "8f", 0.2483, 0.0385, 0.9792]], "relaxed_in": "r²SCAN+rVV10", "starting_structure": "a guess, made by putting other elements into another crystal's structure, and relaxing or resizing it with learned potentials"}, "ground_state": {"method": "r²SCAN+rVV10", "program": "our DFT code", "energy_above_hull_meV_per_atom": 0, "magnetic_order": "none"}, "notes_on_the_results": {"notes": ["Part of P 3p lies far down, among the s bands, which pull its lower mark down to −12.5 eV, and can pull its centre too, which comes out at −7.15 eV, so neither is given as a value.", "The highest energy at which Cs 5p holds most of the states is −7.01 eV, with no empty range between that and the next filled states."]}, "run_times": {"this_property": ["Our DFT code, r²SCAN+rVV10 single point with density of states (30 atoms, 48 k-points, 192-point k-mesh for the density of states): 1.8 min on 16 vCPUs (Intel Xeon)."]}}